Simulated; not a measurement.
{"series": "Diffusion of Ta in place of Ru, with one Ru vacancy, along interfaces of RuAl (CsCl type)", "what_changes": "the liner or cap", "about": "These values are gathered from the members' own records, and the series may have further members that aren't given here. A pair of members is compared in the methods that have both. The methods disagree on it if two put it in opposite orders, each by more than any stated margin, and it's otherwise too close to tell if one is within that margin. Signs are counted likewise. A percentage is null where the mean size is within the margin. Agreement between methods doesn't show that they're right.", "quantities": [{"quantity": "migration barrier in the easiest direction, in eV", "methods_and_checks": ["r²SCAN forms and saddles in the DFT code, from a learned potential's search, with the other methods as single points on those structures, scaled to their own lattices. They're at 0 K, with one defect in a small periodic cell. Each migration barrier counts from the lowest state in its own cell, so an interface that binds the mover can have a higher one than the crystal and still carry more. A migration barrier leaves out the cost of forming the defect. Antisites weren't sought beside a guest, while one of the host's own defects stands for any small group that was found with that atom less or more. Guests weren't tried inside the liner or cap. This sort missed its lab check, of activation energies along wires' interfaces. Differences between liners or caps were off by 0.39 eV, or 128% of their measured size. Real liners and caps are often amorphous, and ours are crystals."]}, {"quantity": "segregation energy of the lowest state, in eV (negative where it's bound)"}, {"quantity": "migration barrier in the easiest direction less the perfect crystal's, in eV"}, {"quantity": "activation energy of that mover's dilute flux in the easiest direction less the perfect crystal's, in eV (with the segregation energy counted)"}]}